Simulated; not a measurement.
{"formula": "RbAuNpS3", "space_group": "Cmcm", "property": "Bader charges", "method": {"name": "r²SCAN+rVV10, with Bader's analysis of the density", "program": "our DFT code", "known_error": "In our tests on over 100 crystals, our DFT code's and VASP's mean charges of an element differed by 0.01 e in the median, and by about 0.3 e at most, in perchlorates, where our DFT code's match a calculation with all the electrons."}, "notes": ["A Bader charge is not an oxidation state: in a salt it's usually smaller, and in an alloy it also counts how the atoms share the space.", "Our own script averages the atoms' charges, and gives any maximum of the density on a bond between two like atoms of a non-metal or metalloid to those atoms.", "The values leave out spin–orbit coupling.", "The remaining notes are on the crystal's structure and ground state.", "A partly filled 5f shell has several states in r²SCAN, and a calculation can end in one that is up to 0.1 eV per atom above the lowest, with another gap and another ranking of the magnetic orders.", "The ground state's moments on neptunium are the spins alone, without the orbital moments that spin–orbit coupling brings. The real moments on neptunium, and their order, may be quite different, or they may vanish.", "r²SCAN puts the filled 5f levels of neptunium too high and the empty ones too low, so the real gap may be much wider than r²SCAN's.", "The ground state leaves out spin–orbit coupling, which may narrow its gap.", "r²SCAN+rVV10 can choose the wrong magnetic order, or give one to a crystal that really has none."], "caution": "The crystal's structure or ground state is in some doubt; see the notes after the results.", "values": {"mean_charges_e": {"Rb": 0.83, "Au": -0.01, "Np": 2.0, "S": -0.94}, "mean_basin_volumes_Å3": {"Rb": 26.7, "Au": 22.3, "Np": 18.8, "S": 28.1}}, "structure": {"cell": {"a": 4.066, "b": 14.463, "c": 10.337}, "sites": [["Rb", "4c", 0, 0.2594, 0.25], ["Au", "4c", 0, 0.5538, 0.25], ["Np", "4a", 0, 0, 0], ["S", "4c", 0, 0.941, 0.25], ["S", "8f", 0, 0.3759, 0.5387]], "relaxed_in": "r²SCAN+rVV10", "starting_structure": "a guess, made by putting other elements into another crystal's structure, and relaxing or resizing it with learned potentials"}, "ground_state": {"method": "r²SCAN+rVV10", "program": "our DFT code", "energy_above_hull_meV_per_atom": 0, "magnetic_order": "ferromagnetic", "kind_of_order_is_decided_in_this_method": false}, "notes_on_the_results": {"notes": ["The remaining notes are on the crystal's structure and ground state.", "The magnetic order is undecided, since the states that were compared may fill their orbitals differently.", "An earlier run with moments ended about 38 meV per atom below the ground state that is given, in a state of the electrons that the final runs didn't find again. So the crystal's energy is probably too high by about that, and the differences between its magnetic orders are in doubt."]}, "run_times": {"this_property": ["Our DFT code, r²SCAN+rVV10 single point with Bader charges (12 atoms, 144 k-points, spin-polarised): 4.8 min on 16 vCPUs (Intel Xeon)."]}}